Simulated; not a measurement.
{"formula": "Li3PmBi2", "space_group": "P-3m1", "property": "plasma frequency and Fermi velocity", "method": {"name": "r²SCAN", "program": "Our DFT code and BoltzTraP2 26.3.1", "known_error": "In our tests on 28 metals, its plasma frequencies missed the measured ones by 13% in the median and were mostly too high, most of all in the magnets Fe and FeSn, at 1.7 and 2.6 times the measured."}, "notes": ["BoltzTraP2 interpolated the bands from 506 irreducible k-points. The sums over the Fermi surface are at 300 K, without spin–orbit coupling. The plasma frequency is Drude's, unscreened. All electrons are taken to have one mean free path λ, which isn't calculated. Correlations that make electrons heavier are left out.", "The remaining notes are on the crystal's structure and ground state.", "Pm is calculated as trivalent, with its 4f electrons held in the core, so their moment and levels are left out. Its PAW file is pslibrary's, regenerated with an added f projector that was set by agreement with VASP.", "The ground state's values with spin–orbit coupling are our DFT code's without it, plus the changes that VASP finds in r²SCAN, since our DFT code can't add it with our PAW files that hold 4f electrons in the core."], "caution": "Some of these results are doubtful; see the notes after them.", "structure": {"cell": {"a": 4.675, "c": 7.441}, "sites": [["Li", "1a", 0, 0, 0], ["Li", "2d", "1/3", "2/3", 0.1465], ["Pm", "1b", 0, 0, 0.5], ["Bi", "2d", "1/3", "2/3", 0.7522]], "relaxed_in": "r²SCAN", "starting_structure": "a guess, made by putting other elements into another crystal's structure, and relaxing or resizing it with learned potentials"}, "values": {"plasma_frequency_eV": 0.54, "rms_fermi_velocity_1e5_m_per_s": 3.13, "resistivity_times_mean_free_path_1e-16_ohm_m2": 576, "lowest_plasma_frequency_eV": 0.43, "highest_plasma_frequency_eV": 0.71, "resistivity_times_mean_free_path_along_best_axis_1e-16_ohm_m2": 397, "resistivity_times_mean_free_path_along_worst_axis_1e-16_ohm_m2": 745}, "ground_state": {"method": "r²SCAN", "program": "our DFT code", "energy_above_hull_meV_per_atom": 0, "magnetic_order_without_4f_moments": "none"}, "notes_on_the_results": {"notes": ["The plasma frequency is 0.43 eV in the ab plane and 0.71 along c, with a root mean square of 0.54. On their own k-mesh, these sums have 0.027 states per eV and atom at the Fermi level.", "The resistivity times λ is 745 × 10⁻¹⁶ Ω m² in the ab plane and 397 along c, with a harmonic mean of 576.", "In this method it has few carriers, whose number rests on a slight overlap of the bands, so these figures are only rough.", "The remaining notes are on the crystal's structure and ground state.", "The ground state's bands, in r²SCAN, touch or overlap only slightly, and that functional can close a real gap."]}, "run_times": {"this_property": ["Our DFT code, r²SCAN single point with band energies, 2 runs (6 atoms, 450 k-points): 10 s (bands at 80 k-points) and 13 s (bands at 173 k-points) on 4 vCPUs (Intel Xeon).", "Our DFT code, r²SCAN single point with band energies, 3 runs (6 atoms, 450 k-points): from 7 s (bands at 320 k-points) to 16 s (bands at 506 k-points) on 16 vCPUs (Intel Xeon), summing to 35 s.", "BoltzTraP2, band interpolation and Boltzmann transport, 3 runs (6 atoms, 4 bands): from 3 s (80 irreducible k-points) to 5 s (506 irreducible k-points) on 4 vCPUs (AMD EPYC), summing to 11 s.", "Together these used 12 vCPU-minutes."]}}